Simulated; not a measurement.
{"series": "Single impacts of Ar at 35 eV on Mo(110), along the normal, aimed at a point 0.1 Å from the middle of the widest gap between the top atoms", "what_changes": "the surface's ending or coverage, and with it the atoms at the aim", "about": "These values are gathered from the members' own records, and the series may have further members that aren't given here. A pair of members is compared in the methods that have both. The methods disagree on it if two put it in opposite orders, each by more than any stated margin, and it's otherwise too close to tell if one is within that margin. Signs are counted likewise. A percentage is null where the mean size is within the margin. Agreement between methods doesn't show that they're right.", "quantities": [{"quantity": "the share of its energy that the projectile takes away, in %", "methods_and_checks": [{"for": ["Mo(110), with half a layer of O in threefold hollows (2×1)"], "about": "Each value is from one trajectory of a neutral atom into a slab at rest, by Born–Oppenheimer dynamics in VASP in the functional that is named. It hasn't been checked against measurements. The periodic cells are small, which can change what leaves and the damage. Such cells were tested against much larger ones with Ar, on a learned potential. Where either cell lost an atom off its top, both lost as many in about 70%. The counts of broken bonds differed by 28% of their mean. Bonds are judged by distance."}, {"for": ["bare Mo(110)"], "about": "Each value is from one trajectory of a neutral atom into a slab at rest, by Born–Oppenheimer dynamics in VASP in the functional that is named. In r²SCAN this method passed our check against measured scattering and trapping of noble gases on Pt and W, which doesn't test damage or sputtering. The periodic cells are small, which can change what leaves and the damage. Such cells were tested against much larger ones with Ar, on a learned potential. Where either cell lost an atom off its top, both lost as many in about 70%. The counts of broken bonds differed by 28% of their mean. Bonds are judged by distance."}], "members": [{"member": "Mo(110), with half a layer of O in threefold hollows (2×1)", "note": "In r²SCAN: The Ar is reflected, and keeps 4.68 eV (13.4% of its energy). Nothing else leaves within 383 fs. No bond is left broken or new.", "r²SCAN": 13.4}, {"member": "bare Mo(110)", "note": "In r²SCAN: The Ar is reflected, and keeps 4.32 eV (12.3% of its energy). Nothing else leaves within 432 fs. No bond is left broken or new.", "r²SCAN": 12.3}]}, {"quantity": "the projectile's greatest depth beneath the top layer of Mo atoms, in Å", "methods_and_checks": [{"for": ["Mo(110), with half a layer of O in threefold hollows (2×1)"], "about": "Each value is from one trajectory of a neutral atom into a slab at rest, by Born–Oppenheimer dynamics in VASP in the functional that is named. It hasn't been checked against measurements. That layer's height is the one above which the slab at rest has about one such atom per 30 Å²."}, {"for": ["bare Mo(110)"], "about": "Each value is from one trajectory of a neutral atom into a slab at rest, by Born–Oppenheimer dynamics in VASP in the functional that is named. In r²SCAN this method passed our check against measured scattering and trapping of noble gases on Pt and W, which doesn't test damage or sputtering. That layer's height is the one above which the slab at rest has about one such atom per 30 Å²."}], "members": [{"member": "Mo(110), with half a layer of O in threefold hollows (2×1)", "note": "Its highest Mo, which is bonded to 10 Mo and 2 O, lies 0.0 Å above that layer, and its highest atom of any kind 1.1 Å.", "r²SCAN": 0.66}, {"member": "bare Mo(110)", "note": "Its highest Mo, which is bonded to 10 Mo, lies 0.0 Å above that layer, and its highest atom of any kind 0.0 Å.", "r²SCAN": 0.66}]}, {"quantity": "the greatest kinetic energy of any of the slab's atoms, in eV", "methods_and_checks": [{"for": ["Mo(110), with half a layer of O in threefold hollows (2×1)"], "about": "Each value is from one trajectory of a neutral atom into a slab at rest, by Born–Oppenheimer dynamics in VASP in the functional that is named. It hasn't been checked against measurements."}, {"for": ["bare Mo(110)"], "about": "Each value is from one trajectory of a neutral atom into a slab at rest, by Born–Oppenheimer dynamics in VASP in the functional that is named. In r²SCAN this method passed our check against measured scattering and trapping of noble gases on Pt and W, which doesn't test damage or sputtering."}], "members": [{"member": "Mo(110), with half a layer of O in threefold hollows (2×1)", "r²SCAN": 5.69}, {"member": "bare Mo(110)", "r²SCAN": 7.18}]}, {"quantity": "the potential energy at the step with the greatest force on the projectile, in eV", "methods_and_checks": ["Single points in VASP on structures from one r²SCAN trajectory for each member, counted from the slab at rest and the projectile far away. All the methods share those structures, and what an impact leaves is partly chance, so their agreement doesn't make a jump between members a trend. No such energy has been checked against a measurement."], "members": [{"member": "Mo(110), with half a layer of O in threefold hollows (2×1)", "r²SCAN": 18.69, "r²SCAN+rVV10": 18.44, "PBEsol": 17.03, "RPBE": 19.59}, {"member": "bare Mo(110)", "r²SCAN": 17.68, "r²SCAN+rVV10": 17.41, "PBEsol": 16.14, "RPBE": 18.75}], "agreement": {"margin": 0.2, "all methods": {"on_each_member's_sign": {"agree": 2, "disagree": 0}, "on_each_pair's_order": {"agree": 1, "disagree": 0}}, "r²SCAN+rVV10 against r²SCAN": {"on_each_member's_sign": {"agree": 2, "disagree": 0}, "on_each_pair's_order": {"agree": 1, "disagree": 0}, "mean_difference": -0.26, "mean_absolute_difference_as_percent_of_the_mean_size": 1.4, "mean_absolute_difference_in_changes_between_members_as_percent_of_their_mean_size": 2.0}, "PBEsol against r²SCAN": {"on_each_member's_sign": {"agree": 2, "disagree": 0}, "on_each_pair's_order": {"agree": 1, "disagree": 0}, "mean_difference": -1.6, "mean_absolute_difference_as_percent_of_the_mean_size": 8.8, "mean_absolute_difference_in_changes_between_members_as_percent_of_their_mean_size": 11.9}, "RPBE against r²SCAN": {"on_each_member's_sign": {"agree": 2, "disagree": 0}, "on_each_pair's_order": {"agree": 1, "disagree": 0}, "mean_difference": 0.985, "mean_absolute_difference_as_percent_of_the_mean_size": 5.4, "mean_absolute_difference_in_changes_between_members_as_percent_of_their_mean_size": 16.8}}}]}